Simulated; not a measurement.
{"formula": "ScMgZn4", "space_group": "P6/mmm", "property": "Bader charges", "method": {"name": "r²SCAN, with Bader's analysis of the density", "program": "our DFT code", "known_error": "In our tests on over 100 crystals, our DFT code's and VASP's mean charges of an element differed by 0.01 e in the median, and by about 0.3 e at most, in perchlorates, where our DFT code's match a calculation with all the electrons."}, "notes": ["A Bader charge is not an oxidation state: in a salt it's usually smaller, and in an alloy it also counts how the atoms share the space.", "Our own script averages the atoms' charges, and gives any maximum of the density on a bond between two like atoms of a non-metal or metalloid to those atoms.", "Electrons between the atoms, as in an electride, count as an atom's unless the density has a maximum there."], "structure": {"cell": {"a": 4.34, "c": 6.174}, "sites": [["Sc", "1a", 0, 0, 0], ["Mg", "1b", 0, 0, 0.5], ["Zn", "4h", "1/3", "2/3", 0.2382]], "relaxed_in": "r²SCAN", "starting_structure": "a guess, made by putting other elements into another crystal's structure, and relaxing or resizing it with learned potentials"}, "values": {"mean_charges_e": {"Sc": 1.46, "Mg": 1.55, "Zn": -0.75}, "mean_basin_volumes_Å3": {"Sc": 11.7, "Mg": 6.6, "Zn": 20.6}}, "ground_state": {"method": "r²SCAN", "program": "our DFT code", "energy_above_hull_meV_per_atom": 0, "magnetic_order": "none"}, "run_times": {"this_property": ["Our DFT code, r²SCAN single point with Bader charges (6 atoms, 1,152 k-points): 13 s on 4 vCPUs (AMD EPYC)."]}}